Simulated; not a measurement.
{"material": "amorphous Al₆₅Si₃₀Ta₅ oxide", "family": "silicate, aluminate and oxynitride glasses", "design": {"Al": 65, "Mg": 0, "Sr": 0, "La": 0, "Y": 0, "Sc": 0, "Ta": 5, "Ti": 0, "nitrogen": 0}, "nominal_atomic_percent": {"Al": 24.07, "Si": 11.11, "Ta": 1.85, "O": 62.96}, "method": "One small cell of this glass, which a learned potential quenched from the melt. r²SCAN in the DFT code relaxed the atoms without spin, in a cell whose volume the potential had set, and HSE06 was run on the result. A gap lies between a cell's highest filled and lowest empty levels at Γ, so tail and defect states count. The formation energy is from the elements' crystals and O₂ and N₂ molecules, with no correction. The quench is many orders of magnitude faster than any real melt's, and the glass has no hydrogen or pores, so a deposited film may be denser or lighter. This composition may crystallise or unmix when it is really melted.", "check_against_measurements": "None of these values has been checked against measurements.", "atoms_in_the_cell": {"Al": 20, "O": 53, "Si": 9, "Ta": 2}, "shows_crystalline_order": false, "formation_energy_ev_per_atom": -3.036, "r2scan_gap_ev": 4.063, "hse06_gap_ev": 5.287, "relaxation": {"converged": true, "steps": 6, "energy_change_ev": -0.093, "largest_force_left_ev_per_angstrom": 0.052}, "structure_from_the_learned_potential": {"cubic_cell_side_angstrom": 10.236, "positions_angstrom": {"Al": [[8.969, 5.72, 3.622], [5.261, 0.525, 3.168], [9.798, 7.828, 1.161], [2.799, 1.229, 1.271], [7.743, 6.739, 6.468], [8.847, 3.077, 4.525], [6.316, 9.512, 5.751], [5.147, 6.624, 6.367], [7.895, 1.294, 6.482], [2.263, 7.213, 6.652], [5.571, 0.614, 8.686], [3.009, 3.005, 6.821], [1.52, 3.203, 9.961], [6.009, 3.909, 7.852], [0.985, 5.105, 1.769], [0.075, 1.85, 1.952], [7.511, 9.061, 0.514], [8.579, 10.124, 3.478], [7.252, 1.494, 1.102], [4.874, 3.22, 0.049]], "O": [[9.155, 9.179, 9.983], [9.782, 6.671, 10.017], [7.674, 3.274, 8.037], [6.257, 3.053, 1.326], [8.845, 0.682, 7.869], [2.738, 1.321, 6.94], [0.034, 2.655, 8.842], [6.959, 0.648, 2.628], [7.15, 2.65, 5.266], [3.283, 2.852, 0.653], [4.838, 1.665, 4.397], [8.13, 6.572, 4.808], [5.475, 4.098, 3.81], [1.446, 6.674, 8.199], [6.375, 7.789, 0.344], [10.218, 9.508, 3.87], [5.448, 2.342, 8.907], [1.061, 8.64, 1.595], [2.662, 8.88, 3.702], [2.575, 3.781, 8.408], [1.365, 1.363, 0.171], [7.829, 10.216, 5.137], [4.004, 10.089, 8.709], [6.423, 5.489, 6.916], [1.781, 5.079, 0.151], [1.543, 0.845, 2.553], [4.68, 7.713, 2.434], [6.291, 0.5, 7.05], [9.009, 7.27, 7.518], [9.0, 1.407, 0.77], [7.931, 4.301, 3.079], [2.774, 8.855, 6.668], [4.207, 7.0, 4.947], [4.84, 3.394, 6.431], [5.206, 9.346, 4.326], [9.803, 4.91, 7.865], [3.96, 6.707, 0.172], [5.906, 5.554, 1.649], [2.001, 5.078, 3.169], [9.265, 1.755, 3.412], [8.415, 8.802, 2.057], [4.936, 4.672, 9.207], [3.734, 6.367, 7.385], [9.328, 2.634, 6.257], [1.258, 9.95, 8.432], [6.672, 0.3, 10.125], [9.91, 6.276, 2.25], [2.176, 3.794, 5.539], [10.043, 4.475, 4.415], [4.243, 0.503, 1.797], [6.352, 7.929, 6.464], [1.412, 6.339, 5.443], [0.526, 3.439, 1.396]], "Si": [[9.274, 3.393, 7.752], [2.73, 10.121, 7.677], [1.302, 9.443, 2.979], [1.446, 4.923, 4.677], [4.104, 8.164, 3.855], [6.402, 4.297, 2.494], [10.024, 6.441, 8.456], [5.255, 6.978, 1.132], [5.55, 2.953, 4.981]], "Ta": [[3.142, 5.613, 9.104], [10.011, 0.522, 9.271]]}}, "structure_relaxed_by_dft": {"cubic_cell_side_angstrom": 10.236, "positions_angstrom": {"Al": [[8.962, 5.74, 3.624], [5.268, 0.527, 3.163], [9.815, 7.826, 1.177], [2.794, 1.216, 1.283], [7.746, 6.769, 6.467], [8.883, 3.072, 4.54], [6.307, 9.528, 5.744], [5.14, 6.634, 6.366], [7.918, 1.285, 6.485], [2.243, 7.218, 6.64], [5.576, 0.609, 8.688], [3.012, 3.005, 6.812], [1.518, 3.183, 9.98], [6.014, 3.924, 7.852], [0.984, 5.111, 1.784], [0.082, 1.852, 1.949], [7.519, 9.044, 0.508], [8.584, 10.12, 3.478], [7.261, 1.49, 1.102], [4.855, 3.221, 0.033]], "O": [[9.167, 9.159, 9.977], [9.778, 6.658, 10.031], [7.683, 3.317, 8.053], [6.249, 3.047, 1.306], [8.825, 0.672, 7.892], [2.783, 1.321, 6.935], [0.029, 2.632, 8.854], [6.967, 0.652, 2.63], [7.178, 2.668, 5.267], [3.273, 2.832, 0.642], [4.87, 1.643, 4.423], [8.107, 6.577, 4.808], [5.481, 4.071, 3.798], [1.445, 6.689, 8.214], [6.37, 7.772, 0.338], [10.205, 9.49, 3.881], [5.454, 2.341, 8.905], [1.061, 8.669, 1.6], [2.649, 8.87, 3.719], [2.568, 3.782, 8.407], [1.346, 1.351, 0.192], [7.825, 10.216, 5.139], [4.013, 10.075, 8.705], [6.419, 5.503, 6.917], [1.796, 5.08, 0.16], [1.552, 0.849, 2.576], [4.641, 7.715, 2.403], [6.297, 0.513, 7.047], [9.016, 7.266, 7.528], [9.002, 1.387, 0.786], [7.926, 4.338, 3.033], [2.774, 8.854, 6.675], [4.213, 6.989, 4.932], [4.862, 3.384, 6.427], [5.215, 9.331, 4.303], [9.821, 4.905, 7.872], [3.942, 6.73, 0.118], [5.841, 5.534, 1.629], [2.013, 5.077, 3.176], [9.276, 1.759, 3.417], [8.405, 8.785, 2.055], [4.915, 4.678, 9.196], [3.712, 6.351, 7.36], [9.352, 2.625, 6.28], [1.267, 9.982, 8.417], [6.679, 0.292, 10.125], [9.932, 6.296, 2.276], [2.175, 3.806, 5.548], [10.033, 4.486, 4.416], [4.257, 0.514, 1.793], [6.338, 7.949, 6.476], [1.382, 6.353, 5.438], [0.535, 3.445, 1.402]], "Si": [[9.282, 3.393, 7.771], [2.747, 10.128, 7.67], [1.294, 9.451, 2.999], [1.45, 4.934, 4.679], [4.093, 8.159, 3.846], [6.396, 4.295, 2.481], [10.017, 6.431, 8.469], [5.228, 6.974, 1.108], [5.573, 2.94, 4.979]], "Ta": [[3.101, 5.619, 9.083], [10.018, 0.499, 9.273]]}}, "run_times": ["a learned potential's quench at 7 K/ps in LAMMPS, 4 melts to a run, 4 runs (400 to 402 atoms): 3,079 to 4,834 s each on 4 vCPUs (AMD EPYC).", "a learned potential's quench of 6 small cells in LAMMPS (78 atoms): 288 s on 4 vCPUs (AMD EPYC).", "r²SCAN relaxation, 6 runs (78 to 84 atoms): 19 to 53 s each on 16 vCPUs (AMD EPYC, Intel Xeon).", "r²SCAN single point, 6 runs (78 to 84 atoms): 7 to 9 s each on 16 vCPUs (AMD EPYC).", "HSE06 single point, 6 runs (78 to 84 atoms): 14 to 40 s each on 16 vCPUs (AMD EPYC, Intel Xeon)."]}